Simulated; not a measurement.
{"series": "Ordered monolayers: R = octadecyl; bare rutile TiO₂(110); 3.49 molecules per nm²", "what_changes": "the head", "about": "These values are gathered from the members' own records, and the series may have further members that aren't given here. A pair of members is compared in the methods that have both. The methods disagree on it if two put it in opposite orders, each by more than any stated margin, and it's otherwise too close to tell if one is within that margin. Signs are counted likewise. A percentage is null where the mean size is within the margin. Agreement between methods doesn't show that they're right.", "quantities": [{"quantity": "the energy of the equation, per molecule, in eV", "members": [{"member": "R–COOH → RCOO* + H*", "rev-vdW-DF2": -3.02, "r²SCAN+rVV10": -3.22, "optB88-vdW": -3.75, "BEEF-vdW": -2.35}, {"member": "R–NH₂ → RNH₂*", "rev-vdW-DF2": -2.63, "r²SCAN+rVV10": -2.81, "optB88-vdW": -3.35, "BEEF-vdW": -1.83}, {"member": "R–OH → RO* + H*", "note": "Protons moved as it relaxed. In each cell the molecules have given 1 to the face, where by the equation they give 2. The values are of the relaxed structure.", "rev-vdW-DF2": -2.65, "r²SCAN+rVV10": -2.79, "optB88-vdW": -3.35, "BEEF-vdW": -1.95}, {"member": "R–PO(OH)₂ → RPO₃H* + H*", "note": "Protons moved as it relaxed. In each cell the molecules have given 1 to the face, where by the equation they give 2. The values are of the relaxed structure.", "rev-vdW-DF2": -3.83, "r²SCAN+rVV10": -4.09, "optB88-vdW": -4.6, "BEEF-vdW": -2.95}, {"member": "R–SH → RS* + H*", "note": "Protons moved as it relaxed. In each cell the molecules have given 1 to the face, where by the equation they give 2. The values are of the relaxed structure.", "rev-vdW-DF2": -2.31, "r²SCAN+rVV10": -2.49, "optB88-vdW": -3.03, "BEEF-vdW": -1.5}, {"member": "R–SO₃H → RSO₃* + H*", "rev-vdW-DF2": -3.28, "r²SCAN+rVV10": -3.5, "optB88-vdW": -4.04, "BEEF-vdW": -2.66}], "agreement": {"margin": 0.1, "r²SCAN+rVV10 against rev-vdW-DF2": {"on_each_member's_sign": {"agree": 6, "disagree": 0}, "on_each_pair's_order": {"agree": 14, "disagree": 0, "too_close_to_tell": 1}, "mean_difference": -0.197, "mean_absolute_difference_as_percent_of_the_mean_size": 6.7, "mean_absolute_difference_in_changes_between_members_as_percent_of_their_mean_size": 7.5}, "optB88-vdW against rev-vdW-DF2": {"on_each_member's_sign": {"agree": 6, "disagree": 0}, "on_each_pair's_order": {"agree": 14, "disagree": 0, "too_close_to_tell": 1}, "mean_difference": -0.733, "mean_absolute_difference_as_percent_of_the_mean_size": 24.8, "mean_absolute_difference_in_changes_between_members_as_percent_of_their_mean_size": 4.8}, "BEEF-vdW against rev-vdW-DF2": {"on_each_member's_sign": {"agree": 6, "disagree": 0}, "on_each_pair's_order": {"agree": 14, "disagree": 0, "too_close_to_tell": 1}, "mean_difference": 0.747, "mean_absolute_difference_as_percent_of_the_mean_size": 25.3, "mean_absolute_difference_in_changes_between_members_as_percent_of_their_mean_size": 18.3}}}, {"quantity": "the change of work function, in eV"}]}